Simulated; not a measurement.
{"material": "Cmc2₁ BaZnF₄(010) on P6₃/mmc BN(0001)", "family": "junctions of semiconductors and insulators", "design": {"substrate": "BN", "film": "BaZnF4", "fit": 1}, "method": "One abrupt interface between two stoichiometric slabs in vacuum, at 0 K, with the film strained to the substrate. Indices are on the axes of each space group's standard setting. Each crystal was relaxed beforehand in r²SCAN+rVV10 in VASP. The learned potential PET-MAD ranked its faces and endings, and with D3 chose the arrangement, and but for magnetic metals and some other magnets set the film's thinning and inner displacements and each slab's far face, which DFT holds as they are. r²SCAN+rVV10 in our DFT code (PAW, 480 eV, dipole correction) relaxed up to 6 Å on each side of the interface, and the same atoms of each slab alone, for up to three pairs of endings. The values are those of the pair with the highest work of separation less the cost of its two cuts, which is the potential's less what the bare slabs gain in DFT. Band edges are those of the unstrained bulk crystals in HSE06, plus any spin–orbit shift from r²SCAN in VASP, lined up by the atoms' potentials in each slab's middle, and followed to the interface along any field there.", "check_against_measurements": {"summary": "The valence offsets were compared with published measurements on 103 pairs, whatever face was measured, and the conduction offsets on 40, many of them derived from measured gaps. They were 0.91 and 0.93 eV off (root mean square). Half of the valence offsets were within 0.38 eV, but 19 missed by over 1 eV, and the worst by 3.9 eV. Sorted afterwards, those with a face that is said to be made neutral by a partly filled plane, or with a warning of a field, did no better than predicting no change, and those with a gap of over 6 eV were about 1.2 eV off. The work and the dipole are unchecked. About a fifth of the library was added after this comparison: most of its magnets, ordered alloys and semimetals, every crystal of over 24 atoms, and those with Pr, Nd or a noble gas.", "properties": {"valence offset": {"bar": "missed, with a mean error in a change of 0.92 eV, against a bar of 0.35 and 1.76 for predicting no change", "least_change_taken_as_resolved": "0.95 eV"}, "conduction offset": {"bar": "missed, with a mean error in a change of 0.70 eV, against a bar of 0.35 and 1.42 for predicting no change", "least_change_taken_as_resolved": "0.95 eV"}}}, "known_limit": "Our DFT code often warns that a k-mesh, which is shifted off Γ, lacks the crystal's symmetry. For 107 bulk crystals with that warning, the HSE06 gaps were within 0.1 eV of VASP's. Its effect on the slabs is untested.", "warnings": ["Nothing tests how far the two crystals would react in time, or whether this interface could be grown. Other faces, endings or oxygen contents can give very different values."], "substrate": {"formula": "BN", "space_group": "P6_3/mmc", "lattice_lengths_A": [2.502, 2.502, 6.471], "face": "(0001)", "cells_in_the_ending": 1, "outer_planes_before_relaxing": "BN, BN at 3.2 Å", "on_the_relaxed_bare_face": "each element's outermost atom lies at a depth of 0.0 Å for B and 0.0 Å for N", "hse06_gap_eV": 5.52, "r2scan_rvv10_gap_without_spin_orbit_coupling_eV": 4.72, "spin_orbit_coupling_included": false, "bare_ionisation_energy_eV": 6.58, "bare_electron_affinity_eV": 1.07}, "film": {"formula": "BaZnF4", "space_group": "Cmc2_1", "lattice_lengths_A": [4.213, 14.326, 5.765], "face": "(010)", "cells_in_the_ending": 1, "outer_planes_before_relaxing": "F, F at 0.4 Å, Ba at 0.8 Å, ZnF at 1.7 Å", "on_the_relaxed_bare_face": "each element's outermost atom lies at a depth of 0.0 Å for F, 1.0 Å for Ba and 1.4 Å for Zn", "note": "The lattice lengths are the unstrained crystal's, and the bare levels the strained film's.", "hse06_gap_eV": 7.17, "r2scan_rvv10_gap_without_spin_orbit_coupling_eV": 5.39, "spin_orbit_coupling_included": true, "bare_ionisation_energy_eV": 8.97, "bare_electron_affinity_eV": 1.81}, "fit": "3 cells of BaZnF₄(010) on 14 of BN(0001), with [100] along [1-100], in 75.9 Å² and 276 atoms; the film is strained by +2.9% and +1.3% in the plane and −1.7% along its normal", "values": {"valence_offset_eV": -2.4, "conduction_offset_eV": -0.75, "work_of_separation_J_per_m2": 0.31, "shortest_distance_across_A": 2.6, "interface_dipole_eV": -0.01, "alignment": "staggered (type II), with the lower conduction edge in BaZnF₄ and the higher valence edge in BN"}, "standard_errors": {}, "definitions": {"valence_offset_eV": "The film's valence edge less the substrate's.", "conduction_offset_eV": "The film's conduction edge less the substrate's.", "work_of_separation_J_per_m2": "The energy to part the interface into two relaxed slabs, with the film still strained.", "shortest_distance_across_A": "The shortest distance between an atom of the substrate and one of the film.", "interface_dipole_eV": "How far joining raises the film's levels against the substrate's, from where a common vacuum level puts them."}, "search": ["the learned potential PET-MAD, with D3's dispersion, relaxed 32 placings, and has a work of separation of 0.38 J/m² for this one", "BN ends, before relaxing and in one cell of its face, in BN, BN at 3.2 Å", "BaZnF₄ ends, before relaxing and in one cell of its face, in F, F at 0.4 Å, Ba at 0.8 Å, ZnF at 1.7 Å"], "other_endings": [], "bonding": "shortest distance across 2.60 Å (F–B, the film's atom first); contacts within 1.17 times their covalent radii and 0.7 Å of both atoms' shortest: none", "structure": {"cell_A": [[0.0, 4.334, 0.0], [-17.516, 0.0, 0.0], [0.0, 0.0, 53.76]], "symbols": "B N B N B N B N B N B N B N B N B N B N B N B N B N B N B N B N B N B N B N B N B N B N B N B N B N B N B N B N B N B N B N B N B N B N B N B N B N B N B N B N B N B N B N B N B N B N B N B N B N B N B N B N B N B N B N B N B N B N B N B N B N B N B N B N B N B N B N B N B N B N B N B N B N B N B N B N B N B N B N B N B N B N B N B N F F Ba Zn F F F F Zn Ba F F F F Ba Zn F F F F Zn Ba F F F F Ba Zn F F F F Zn Ba F F F F Ba Zn F F F F Zn Ba F F F F Ba Zn F F F F Zn Ba F F F F Ba Zn F F F F Zn Ba F F F F Ba Zn F F F F Zn Ba F F F F Ba Zn F F F F Zn Ba F F F F Ba Zn F F F F Zn Ba F F", "substrate_atoms": 168, "positions_from_the_learned_potential_A": [[-15.0, 1.44, 7.44], [-13.75, 0.72, 7.44], [-13.77, 0.71, 10.77], [-15.02, 1.44, 10.77], [-15.01, 1.44, 14.14], [-13.76, 0.72, 14.14], [-13.76, 0.72, 17.37], [-15.01, 1.44, 17.37], [-15.02, 1.46, 20.75], [-13.77, 0.74, 20.75], [-13.79, 0.78, 24.14], [-15.04, 1.5, 24.12], [-16.25, 3.61, 7.44], [-15.0, 2.89, 7.44], [-15.02, 2.88, 10.77], [-16.27, 3.6, 10.77], [-16.26, 3.61, 14.14], [-15.01, 2.89, 14.14], [-15.01, 2.89, 17.37], [-16.26, 3.61, 17.37], [-16.27, 3.63, 20.74], [-15.02, 2.91, 20.75], [-15.04, 2.95, 24.15], [-16.3, 3.67, 24.11], [-12.49, 1.44, 7.44], [-11.24, 0.72, 7.44], [-11.27, 0.71, 10.77], [-12.52, 1.44, 10.77], [-12.51, 1.44, 14.14], [-11.26, 0.72, 14.14], [-11.26, 0.72, 17.37], [-12.51, 1.44, 17.37], [-12.51, 1.46, 20.75], [-11.26, 0.74, 20.74], [-11.29, 0.78, 24.1], [-12.54, 1.5, 24.15], [-13.75, 3.61, 7.44], [-12.49, 2.89, 7.44], [-12.52, 2.88, 10.77], [-13.77, 3.6, 10.77], [-13.76, 3.61, 14.14], [-12.51, 2.89, 14.14], [-12.51, 2.89, 17.37], [-13.76, 3.61, 17.37], [-13.76, 3.63, 20.75], [-12.51, 2.91, 20.75], [-12.54, 2.95, 24.16], [-13.79, 3.67, 24.14], [-9.99, 1.44, 7.44], [-8.74, 0.72, 7.44], [-8.77, 0.71, 10.77], [-10.02, 1.44, 10.77], [-10.01, 1.44, 14.14], [-8.76, 0.72, 14.14], [-8.76, 0.72, 17.37], [-10.01, 1.44, 17.37], [-10.01, 1.46, 20.74], [-8.76, 0.74, 20.72], [-8.78, 0.78, 24.03], [-10.04, 1.5, 24.07], [-11.24, 3.61, 7.44], [-9.99, 2.89, 7.44], [-10.02, 2.88, 10.77], [-11.27, 3.6, 10.77], [-11.26, 3.61, 14.14], [-10.01, 2.89, 14.14], [-10.01, 2.89, 17.37], [-11.26, 3.61, 17.37], [-11.26, 3.63, 20.74], [-10.01, 2.91, 20.73], [-10.03, 2.95, 24.09], [-11.28, 3.67, 24.13], [-7.49, 1.44, 7.44], [-6.24, 0.72, 7.44], [-6.27, 0.71, 10.77], [-7.52, 1.44, 10.77], [-7.51, 1.44, 14.14], [-6.26, 0.72, 14.14], [-6.26, 0.72, 17.37], [-7.51, 1.44, 17.37], [-7.51, 1.46, 20.72], [-6.26, 0.74, 20.71], [-6.29, 0.79, 24.03], [-7.54, 1.51, 24.03], [-8.74, 3.61, 7.44], [-7.49, 2.89, 7.44], [-7.52, 2.88, 10.77], [-8.77, 3.6, 10.77], [-8.76, 3.61, 14.14], [-7.51, 2.89, 14.14], [-7.51, 2.89, 17.37], [-8.76, 3.61, 17.37], [-8.76, 3.63, 20.73], [-7.51, 2.91, 20.72], [-7.53, 2.95, 24.04], [-8.78, 3.68, 24.01], [-4.99, 1.44, 7.44], [-3.74, 0.72, 7.44], [-3.76, 0.71, 10.77], [-5.01, 1.44, 10.77], [-5.0, 1.44, 14.14], [-3.75, 0.72, 14.14], [-3.75, 0.72, 17.37], [-5.0, 1.44, 17.37], [-5.01, 1.46, 20.71], [-3.76, 0.74, 20.71], [-3.78, 0.79, 24.01], [-5.03, 1.51, 24.06], [-6.24, 3.61, 7.44], [-4.99, 2.89, 7.44], [-5.01, 2.88, 10.77], [-6.27, 3.6, 10.77], [-6.26, 3.61, 14.14], [-5.0, 2.89, 14.14], [-5.0, 2.89, 17.37], [-6.26, 3.61, 17.37], [-6.26, 3.63, 20.72], [-5.01, 2.91, 20.71], [-5.03, 2.96, 24.03], [-6.28, 3.68, 24.04], [-2.49, 1.44, 7.44], [-1.23, 0.72, 7.44], [-1.26, 0.71, 10.77], [-2.51, 1.44, 10.77], [-2.5, 1.44, 14.14], [-1.25, 0.72, 14.14], [-1.25, 0.72, 17.37], [-2.5, 1.44, 17.37], [-2.51, 1.46, 20.72], [-1.26, 0.74, 20.73], [-1.28, 0.78, 24.08], [-2.53, 1.51, 24.03], [-3.74, 3.61, 7.44], [-2.49, 2.89, 7.44], [-2.51, 2.88, 10.77], [-3.76, 3.6, 10.77], [-3.75, 3.61, 14.14], [-2.5, 2.89, 14.14], [-2.5, 2.89, 17.37], [-3.75, 3.61, 17.37], [-3.76, 3.63, 20.72], [-2.51, 2.91, 20.72], [-2.53, 2.95, 24.05], [-3.78, 3.68, 23.99], [-17.5, 1.44, 7.44], [-16.25, 0.72, 7.44], [-16.27, 0.71, 10.77], [-0.01, 1.44, 10.77], [0.0, 1.44, 14.14], [-16.26, 0.72, 14.14], [-16.26, 0.72, 17.37], [0.0, 1.44, 17.37], [-0.0, 1.46, 20.74], [-16.27, 0.74, 20.74], [-16.29, 0.78, 24.1], [-0.03, 1.5, 24.12], [-1.23, 3.61, 7.44], [-17.5, 2.89, 7.44], [-0.01, 2.88, 10.77], [-1.26, 3.6, 10.77], [-1.25, 3.61, 14.14], [0.0, 2.89, 14.14], [0.0, 2.89, 17.37], [-1.25, 3.61, 17.37], [-1.25, 3.63, 20.73], [-0.0, 2.91, 20.74], [-0.03, 2.95, 24.11], [-1.28, 3.67, 24.07], [-0.58, 2.84, 46.32], [-3.41, 2.85, 45.84], [-1.99, 0.68, 45.37], [-16.79, 2.84, 44.9], [-16.87, 0.68, 44.63], [-1.13, 2.84, 43.82], [-4.13, 2.85, 43.16], [-2.34, 0.68, 42.47], [-2.29, 2.84, 42.25], [-16.68, 0.68, 41.5], [-0.71, 2.86, 41.11], [-3.5, 2.83, 40.7], [-0.58, 0.67, 39.31], [-3.63, 0.69, 38.9], [-2.08, 2.85, 38.51], [-16.89, 0.67, 37.75], [-16.95, 2.84, 37.55], [-1.25, 0.67, 36.87], [-4.17, 0.67, 36.1], [-2.35, 2.84, 35.42], [-2.29, 0.67, 35.22], [-16.68, 2.84, 34.46], [-0.71, 0.69, 34.07], [-3.5, 0.67, 33.66], [-0.58, 2.84, 32.27], [-3.63, 2.86, 31.87], [-2.09, 0.68, 31.48], [-16.89, 2.85, 30.74], [-16.94, 0.68, 30.48], [-1.19, 2.84, 29.75], [-4.05, 2.84, 29.15], [-2.26, 0.67, 28.27], [-2.21, 2.84, 28.04], [-16.65, 0.69, 27.64], [-0.54, 2.85, 27.04], [-3.55, 2.81, 26.66], [-12.26, 2.84, 46.32], [-15.09, 2.85, 45.84], [-13.67, 0.68, 45.37], [-10.95, 2.84, 44.9], [-11.03, 0.68, 44.63], [-12.8, 2.84, 43.82], [-15.81, 2.85, 43.16], [-14.02, 0.68, 42.47], [-13.97, 2.84, 42.25], [-10.84, 0.68, 41.5], [-12.39, 2.86, 41.11], [-15.17, 2.83, 40.7], [-12.26, 0.67, 39.31], [-15.31, 0.69, 38.9], [-13.76, 2.85, 38.51], [-11.05, 0.67, 37.75], [-11.11, 2.84, 37.55], [-12.92, 0.67, 36.87], [-15.84, 0.67, 36.1], [-14.03, 2.84, 35.42], [-13.97, 0.67, 35.22], [-10.84, 2.84, 34.46], [-12.39, 0.69, 34.07], [-15.17, 0.67, 33.66], [-12.26, 2.84, 32.27], [-15.31, 2.86, 31.87], [-13.76, 0.68, 31.49], [-11.05, 2.85, 30.74], [-11.11, 0.69, 30.48], [-12.87, 2.86, 29.77], [-15.73, 2.85, 29.16], [-13.95, 0.69, 28.29], [-13.9, 2.86, 28.07], [-10.82, 0.69, 27.64], [-12.24, 2.86, 27.04], [-15.23, 2.87, 26.68], [-6.42, 2.84, 46.32], [-9.25, 2.85, 45.84], [-7.83, 0.68, 45.37], [-5.11, 2.84, 44.9], [-5.19, 0.68, 44.63], [-6.96, 2.84, 43.82], [-9.97, 2.85, 43.16], [-8.18, 0.68, 42.47], [-8.13, 2.84, 42.25], [-5.0, 0.68, 41.5], [-6.55, 2.86, 41.11], [-9.34, 2.83, 40.7], [-6.42, 0.67, 39.31], [-9.47, 0.69, 38.9], [-7.92, 2.85, 38.51], [-5.21, 0.67, 37.75], [-5.27, 2.84, 37.55], [-7.08, 0.67, 36.87], [-10.0, 0.67, 36.1], [-8.19, 2.84, 35.42], [-8.13, 0.67, 35.22], [-5.0, 2.84, 34.46], [-6.55, 0.69, 34.07], [-9.34, 0.67, 33.66], [-6.42, 2.84, 32.27], [-9.47, 2.86, 31.87], [-7.92, 0.68, 31.48], [-5.21, 2.85, 30.73], [-5.26, 0.68, 30.48], [-7.03, 2.85, 29.76], [-9.9, 2.85, 29.15], [-8.12, 0.68, 28.27], [-8.06, 2.84, 28.05], [-4.96, 0.67, 27.62], [-6.39, 2.83, 27.05], [-9.42, 2.85, 26.68]], "relaxed_positions_A": [[-15.0, 1.44, 7.44], [-13.75, 0.72, 7.44], [-13.77, 0.71, 10.77], [-15.02, 1.44, 10.77], [-15.01, 1.44, 14.14], [-13.76, 0.72, 14.14], [-13.76, 0.72, 17.37], [-15.01, 1.44, 17.37], [-15.02, 1.47, 20.71], [-13.77, 0.75, 20.71], [-13.78, 0.77, 24.04], [-15.03, 1.5, 24.02], [-16.25, 3.61, 7.44], [-15.0, 2.89, 7.44], [-15.02, 2.88, 10.77], [-16.27, 3.6, 10.77], [-16.26, 3.61, 14.14], [-15.01, 2.89, 14.14], [-15.01, 2.89, 17.37], [-16.26, 3.61, 17.37], [-16.27, 3.64, 20.7], [-15.02, 2.92, 20.71], [-15.03, 2.94, 24.06], [-16.28, 3.67, 24.03], [-12.49, 1.44, 7.44], [-11.24, 0.72, 7.44], [-11.27, 0.71, 10.77], [-12.52, 1.44, 10.77], [-12.51, 1.44, 14.14], [-11.26, 0.72, 14.14], [-11.26, 0.72, 17.37], [-12.51, 1.44, 17.37], [-12.52, 1.47, 20.71], [-11.27, 0.75, 20.7], [-11.28, 0.78, 24.01], [-12.53, 1.5, 24.05], [-13.75, 3.61, 7.44], [-12.49, 2.89, 7.44], [-12.52, 2.88, 10.77], [-13.77, 3.6, 10.77], [-13.76, 3.61, 14.14], [-12.51, 2.89, 14.14], [-12.51, 2.89, 17.37], [-13.76, 3.61, 17.37], [-13.77, 3.64, 20.71], [-12.52, 2.92, 20.7], [-12.53, 2.94, 24.06], [-13.78, 3.67, 24.04], [-9.99, 1.44, 7.44], [-8.74, 0.72, 7.44], [-8.77, 0.71, 10.77], [-10.02, 1.44, 10.77], [-10.01, 1.44, 14.14], [-8.76, 0.72, 14.14], [-8.76, 0.72, 17.37], [-10.01, 1.44, 17.37], [-10.01, 1.47, 20.69], [-8.76, 0.75, 20.68], [-8.77, 0.78, 23.97], [-10.03, 1.5, 24.01], [-11.24, 3.61, 7.44], [-9.99, 2.89, 7.44], [-10.02, 2.88, 10.77], [-11.27, 3.6, 10.77], [-11.26, 3.61, 14.14], [-10.01, 2.89, 14.14], [-10.01, 2.89, 17.37], [-11.26, 3.61, 17.37], [-11.27, 3.64, 20.7], [-10.01, 2.92, 20.69], [-10.02, 2.95, 24.01], [-11.27, 3.67, 24.04], [-7.49, 1.44, 7.44], [-6.24, 0.72, 7.44], [-6.27, 0.71, 10.77], [-7.52, 1.44, 10.77], [-7.51, 1.44, 14.14], [-6.26, 0.72, 14.14], [-6.26, 0.72, 17.37], [-7.51, 1.44, 17.37], [-7.51, 1.47, 20.67], [-6.26, 0.75, 20.67], [-6.28, 0.78, 23.97], [-7.52, 1.5, 23.97], [-8.74, 3.61, 7.44], [-7.49, 2.89, 7.44], [-7.52, 2.88, 10.77], [-8.77, 3.6, 10.77], [-8.76, 3.61, 14.14], [-7.51, 2.89, 14.14], [-7.51, 2.89, 17.37], [-8.76, 3.61, 17.37], [-8.76, 3.64, 20.68], [-7.51, 2.92, 20.67], [-7.52, 2.95, 23.97], [-8.77, 3.67, 23.94], [-4.99, 1.44, 7.44], [-3.74, 0.72, 7.44], [-3.76, 0.71, 10.77], [-5.01, 1.44, 10.77], [-5.0, 1.44, 14.14], [-3.75, 0.72, 14.14], [-3.75, 0.72, 17.37], [-5.0, 1.44, 17.37], [-5.01, 1.47, 20.67], [-3.76, 0.75, 20.67], [-3.77, 0.78, 23.95], [-5.02, 1.5, 24.0], [-6.24, 3.61, 7.44], [-4.99, 2.89, 7.44], [-5.01, 2.88, 10.77], [-6.27, 3.6, 10.77], [-6.26, 3.61, 14.14], [-5.0, 2.89, 14.14], [-5.0, 2.89, 17.37], [-6.26, 3.61, 17.37], [-6.26, 3.64, 20.67], [-5.01, 2.92, 20.67], [-5.02, 2.95, 23.97], [-6.27, 3.67, 23.97], [-2.49, 1.44, 7.44], [-1.23, 0.72, 7.44], [-1.26, 0.71, 10.77], [-2.51, 1.44, 10.77], [-2.5, 1.44, 14.14], [-1.25, 0.72, 14.14], [-1.25, 0.72, 17.37], [-2.5, 1.44, 17.37], [-2.51, 1.47, 20.68], [-1.26, 0.75, 20.69], [-1.27, 0.78, 24.0], [-2.52, 1.5, 23.97], [-3.74, 3.61, 7.44], [-2.49, 2.89, 7.44], [-2.51, 2.88, 10.77], [-3.76, 3.6, 10.77], [-3.75, 3.61, 14.14], [-2.5, 2.89, 14.14], [-2.5, 2.89, 17.37], [-3.75, 3.61, 17.37], [-3.76, 3.64, 20.67], [-2.51, 2.92, 20.68], [-2.52, 2.95, 23.99], [-3.77, 3.67, 23.93], [-17.5, 1.44, 7.44], [-16.25, 0.72, 7.44], [-16.27, 0.71, 10.77], [-0.01, 1.44, 10.77], [0.0, 1.44, 14.14], [-16.26, 0.72, 14.14], [-16.26, 0.72, 17.37], [0.0, 1.44, 17.37], [-0.01, 1.47, 20.7], [-16.27, 0.75, 20.7], [-16.28, 0.78, 24.01], [-0.02, 1.5, 24.05], [-1.23, 3.61, 7.44], [-17.5, 2.89, 7.44], [-0.01, 2.88, 10.77], [-1.26, 3.6, 10.77], [-1.25, 3.61, 14.14], [0.0, 2.89, 14.14], [0.0, 2.89, 17.37], [-1.25, 3.61, 17.37], [-1.26, 3.64, 20.69], [-0.0, 2.92, 20.7], [-0.02, 2.95, 24.04], [-1.27, 3.67, 24.01], [-0.58, 2.84, 46.27], [-3.42, 2.84, 45.8], [-1.99, 0.67, 45.33], [-16.79, 2.84, 44.86], [-16.87, 0.67, 44.59], [-1.13, 2.84, 43.78], [-4.13, 2.84, 43.12], [-2.35, 0.67, 42.43], [-2.29, 2.84, 42.21], [-16.68, 0.67, 41.46], [-0.71, 2.85, 41.07], [-3.5, 2.83, 40.66], [-0.58, 0.67, 39.27], [-3.63, 0.68, 38.86], [-2.08, 2.84, 38.47], [-16.89, 0.66, 37.71], [-16.95, 2.84, 37.51], [-1.25, 0.66, 36.83], [-4.17, 0.67, 36.05], [-2.35, 2.84, 35.37], [-2.29, 0.66, 35.18], [-16.68, 2.84, 34.42], [-0.71, 0.68, 34.03], [-3.5, 0.66, 33.62], [-0.58, 2.83, 32.23], [-3.63, 2.85, 31.82], [-2.1, 0.68, 31.41], [-16.89, 2.84, 30.68], [-16.95, 0.68, 30.44], [-1.22, 2.84, 29.77], [-4.06, 2.84, 29.11], [-2.28, 0.67, 28.29], [-2.21, 2.84, 28.05], [-16.62, 0.68, 27.56], [-0.52, 2.85, 27.08], [-3.52, 2.82, 26.65], [-12.26, 2.84, 46.27], [-15.09, 2.84, 45.8], [-13.67, 0.67, 45.33], [-10.95, 2.84, 44.86], [-11.03, 0.67, 44.59], [-12.8, 2.84, 43.78], [-15.81, 2.84, 43.12], [-14.02, 0.67, 42.43], [-13.97, 2.84, 42.21], [-10.84, 0.67, 41.46], [-12.39, 2.85, 41.07], [-15.18, 2.83, 40.66], [-12.26, 0.67, 39.27], [-15.31, 0.68, 38.86], [-13.76, 2.84, 38.47], [-11.05, 0.66, 37.71], [-11.11, 2.84, 37.51], [-12.92, 0.66, 36.83], [-15.84, 0.67, 36.05], [-14.03, 2.84, 35.37], [-13.97, 0.66, 35.18], [-10.84, 2.84, 34.42], [-12.39, 0.68, 34.03], [-15.18, 0.66, 33.62], [-12.26, 2.83, 32.23], [-15.31, 2.85, 31.82], [-13.77, 0.68, 31.41], [-11.06, 2.85, 30.68], [-11.11, 0.68, 30.44], [-12.89, 2.85, 29.77], [-15.74, 2.84, 29.11], [-13.96, 0.68, 28.29], [-13.89, 2.85, 28.05], [-10.78, 0.68, 27.55], [-12.21, 2.85, 27.08], [-15.2, 2.86, 26.65], [-6.42, 2.84, 46.27], [-9.25, 2.84, 45.8], [-7.83, 0.67, 45.33], [-5.11, 2.84, 44.86], [-5.19, 0.67, 44.59], [-6.97, 2.84, 43.78], [-9.97, 2.84, 43.12], [-8.18, 0.67, 42.43], [-8.13, 2.84, 42.21], [-5.0, 0.67, 41.46], [-6.55, 2.85, 41.07], [-9.34, 2.83, 40.66], [-6.42, 0.67, 39.27], [-9.47, 0.68, 38.86], [-7.92, 2.84, 38.47], [-5.21, 0.66, 37.71], [-5.27, 2.84, 37.51], [-7.09, 0.66, 36.83], [-10.01, 0.67, 36.05], [-8.19, 2.84, 35.37], [-8.13, 0.66, 35.18], [-5.0, 2.84, 34.42], [-6.55, 0.68, 34.03], [-9.34, 0.66, 33.62], [-6.42, 2.83, 32.23], [-9.47, 2.85, 31.82], [-7.93, 0.68, 31.41], [-5.22, 2.84, 30.68], [-5.27, 0.68, 30.43], [-7.06, 2.84, 29.77], [-9.9, 2.84, 29.11], [-8.12, 0.67, 28.29], [-8.05, 2.84, 28.05], [-4.94, 0.67, 27.55], [-6.37, 2.83, 27.08], [-9.38, 2.84, 26.65]], "largest_force_eV_per_A": 0.06}, "run_times": ["structure search with the learned potential PET-MAD and D3 (276 atoms): 1,403 s on 16 vCPUs (AMD EPYC).", "r²SCAN+rVV10 potentials and edges of a bulk crystal in our DFT code, 2 runs (4 to 12 atoms): 3 to 6 s each on 16 vCPUs (AMD EPYC).", "HSE06 band edges of a bulk crystal in our DFT code, 2 runs (4 to 12 atoms): 4 to 31 s each on 16 vCPUs (AMD EPYC, Intel Xeon).", "r²SCAN+rVV10 relaxation of a slab in our DFT code, 3 runs (108 to 276 atoms): 62 to 1,413 s each on 16 vCPUs (AMD EPYC).", "r²SCAN+rVV10 single point of a slab in our DFT code, 3 runs (108 to 276 atoms): 74 to 454 s each on 16 vCPUs (AMD EPYC, Intel Xeon)."]}